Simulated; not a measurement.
{"series": "On bare α-MoO₃(010), MF₄ hands one F to one Mo atom, while the rest of it bonds to an O atom", "what_changes": "the central atom M", "about": "These values are gathered from the members' own records, and the series may have further members that aren't given here. A pair of members is compared in the methods that have both. The methods disagree on it if two put it in opposite orders, each by more than any stated margin, and it's otherwise too close to tell if one is within that margin. Signs are counted likewise. A percentage is null where the mean size is within the margin. Agreement between methods doesn't show that they're right.", "quantities": [{"quantity": "the barrier from the lowest earlier minimum on the surface to the saddle, in eV", "methods_and_checks": ["A model of a step in thermal atomic layer etching. Materials and reagents are varied systematically, so this pair needn't be a known or workable etch. A star marks what is bound to the surface. Each gas is the one written molecule, though some would condense or form dimers, as those of Al and Ga do strongly. Plane-wave PAW DFT on slabs in the DFT code, with no zero-point terms. A learned potential proposed the structures, r²SCAN+rVV10 converged them, and any other method is a single point on those. This sort of step hasn't been checked against measurements on surfaces. RPBE has no dispersion term, so can put a state that dispersion binds, as it does a large adsorbed molecule, far too high. The methods' agreement is therefore also counted without it. A search with twice the effort and another seed led DFT to a highest saddle or a product over 0.1 eV lower in 8 of 28 repeated cases (by up to 1.19 eV), and to another sort of outcome in 3. On bare oxides alone, it found a lower one in 4 of 7. Products in which the halogen has also taken the site of one of the surface's O weren't sought, so the series leave out the few that turned up. "], "members": [{"member": "C", "note": "O* + CF₄ → O–CF₃* + F*. C goes to a terminal O of the same Mo atom. HSE06-D3(BJ) is less sure here. Its own record lists a doubt.", "r²SCAN+rVV10": 3.08, "HSE06-D3(BJ)": 3.57, "rev-vdW-DF2": 2.96, "RPBE": 3.35, "ωB97M-V": 3.51}, {"member": "Ge", "note": "O* + GeF₄ → O–GeF₃* + F*. Ge goes to a terminal O of the same Mo atom. HSE06-D3(BJ) is less sure here. Its own record lists a doubt.", "r²SCAN+rVV10": 0.73, "HSE06-D3(BJ)": 0.93, "rev-vdW-DF2": 0.78, "RPBE": 1.11, "ωB97M-V": 0.92}, {"member": "S", "note": "O* + SF₄ → O–SF₃* + F*. S goes to a terminal O of the same Mo atom. HSE06-D3(BJ) is less sure here. Its own record lists a doubt.", "r²SCAN+rVV10": 0.69, "HSE06-D3(BJ)": 0.96, "rev-vdW-DF2": 0.67, "RPBE": 1.04, "ωB97M-V": 0.97}, {"member": "Si", "note": "O* + SiF₄ → O–SiF₃* + F*. Si goes to a terminal O of the same Mo atom. HSE06-D3(BJ) is less sure here. Its own record lists a doubt.", "r²SCAN+rVV10": 1.24, "HSE06-D3(BJ)": 1.41, "rev-vdW-DF2": 1.28, "RPBE": 1.65, "ωB97M-V": 1.39}, {"member": "Ti", "note": "O* + TiF₄ → O–TiF₃* + F*. Ti goes to a terminal O of the same Mo atom. HSE06-D3(BJ) is less sure here. Its own record lists a doubt.", "r²SCAN+rVV10": 0.93, "HSE06-D3(BJ)": 1.03, "rev-vdW-DF2": 0.89, "RPBE": 1.03, "ωB97M-V": 1.12}], "agreement": {"margin": 0.03, "all methods but RPBE": {"on_each_member's_sign": {"agree": 5, "disagree": 0}, "on_each_pair's_order": {"agree": 9, "disagree": 1}}, "all methods": {"on_each_member's_sign": {"agree": 5, "disagree": 0}, "on_each_pair's_order": {"agree": 7, "disagree": 2, "too_close_to_tell": 1}}, "HSE06-D3(BJ) against r²SCAN+rVV10": {"on_each_member's_sign": {"agree": 5, "disagree": 0}, "on_each_pair's_order": {"agree": 9, "disagree": 0, "too_close_to_tell": 1}, "mean_difference": 0.246, "mean_absolute_difference_as_percent_of_the_mean_size": 18.4, "mean_absolute_difference_in_changes_between_members_as_percent_of_their_mean_size": 16.6}, "rev-vdW-DF2 against r²SCAN+rVV10": {"on_each_member's_sign": {"agree": 5, "disagree": 0}, "on_each_pair's_order": {"agree": 10, "disagree": 0}, "mean_difference": -0.018, "mean_absolute_difference_as_percent_of_the_mean_size": 4.0, "mean_absolute_difference_in_changes_between_members_as_percent_of_their_mean_size": 7.9}, "ωB97M-V against r²SCAN+rVV10": {"on_each_member's_sign": {"agree": 5, "disagree": 0}, "on_each_pair's_order": {"agree": 9, "disagree": 1}, "mean_difference": 0.248, "mean_absolute_difference_as_percent_of_the_mean_size": 18.6, "mean_absolute_difference_in_changes_between_members_as_percent_of_their_mean_size": 12.3}, "RPBE against r²SCAN+rVV10": {"on_each_member's_sign": {"agree": 5, "disagree": 0}, "on_each_pair's_order": {"agree": 8, "disagree": 1, "too_close_to_tell": 1}, "mean_difference": 0.302, "mean_absolute_difference_as_percent_of_the_mean_size": 22.6, "mean_absolute_difference_in_changes_between_members_as_percent_of_their_mean_size": 13.8}}}, {"quantity": "the largest rise on the whole way from the reactants to the products, any desorption included, in eV", "methods_and_checks": ["A model of a step in thermal atomic layer etching. Materials and reagents are varied systematically, so this pair needn't be a known or workable etch. A star marks what is bound to the surface. Each gas is the one written molecule, though some would condense or form dimers, as those of Al and Ga do strongly. Plane-wave PAW DFT on slabs in the DFT code, with no zero-point terms. A learned potential proposed the structures, r²SCAN+rVV10 converged them, and any other method is a single point on those. This sort of step hasn't been checked against measurements on surfaces. RPBE has no dispersion term, so can put a state that dispersion binds, as it does a large adsorbed molecule, far too high. The methods' agreement is therefore also counted without it. A search with twice the effort and another seed led DFT to a highest saddle or a product over 0.1 eV lower in 8 of 28 repeated cases (by up to 1.19 eV), and to another sort of outcome in 3. On bare oxides alone, it found a lower one in 4 of 7. Products in which the halogen has also taken the site of one of the surface's O weren't sought, so the series leave out the few that turned up. "], "members": [{"member": "C", "note": "O* + CF₄ → O–CF₃* + F*. C goes to a terminal O of the same Mo atom. HSE06-D3(BJ) is less sure here. Its own record lists a doubt.", "r²SCAN+rVV10": 3.08, "HSE06-D3(BJ)": 3.57, "rev-vdW-DF2": 2.96, "RPBE": 3.64, "ωB97M-V": 3.51}, {"member": "Ge", "note": "O* + GeF₄ → O–GeF₃* + F*. Ge goes to a terminal O of the same Mo atom. HSE06-D3(BJ) is less sure here. Its own record lists a doubt.", "r²SCAN+rVV10": 0.73, "HSE06-D3(BJ)": 0.93, "rev-vdW-DF2": 0.78, "RPBE": 1.47, "ωB97M-V": 0.92}, {"member": "S", "note": "O* + SF₄ → O–SF₃* + F*. S goes to a terminal O of the same Mo atom. HSE06-D3(BJ) is less sure here. Its own record lists a doubt.", "r²SCAN+rVV10": 0.69, "HSE06-D3(BJ)": 0.96, "rev-vdW-DF2": 0.67, "RPBE": 1.36, "ωB97M-V": 0.97}, {"member": "Si", "note": "O* + SiF₄ → O–SiF₃* + F*. Si goes to a terminal O of the same Mo atom. HSE06-D3(BJ) is less sure here. Its own record lists a doubt.", "r²SCAN+rVV10": 1.24, "HSE06-D3(BJ)": 1.41, "rev-vdW-DF2": 1.28, "RPBE": 1.95, "ωB97M-V": 1.39}, {"member": "Ti", "note": "O* + TiF₄ → O–TiF₃* + F*. Ti goes to a terminal O of the same Mo atom. HSE06-D3(BJ) is less sure here. Its own record lists a doubt.", "r²SCAN+rVV10": 0.93, "HSE06-D3(BJ)": 1.03, "rev-vdW-DF2": 0.89, "RPBE": 1.49, "ωB97M-V": 1.12}], "agreement": {"margin": 0.03, "all methods but RPBE": {"on_each_member's_sign": {"agree": 5, "disagree": 0}, "on_each_pair's_order": {"agree": 9, "disagree": 1}}, "all methods": {"on_each_member's_sign": {"agree": 5, "disagree": 0}, "on_each_pair's_order": {"agree": 8, "disagree": 1, "too_close_to_tell": 1}}, "HSE06-D3(BJ) against r²SCAN+rVV10": {"on_each_member's_sign": {"agree": 5, "disagree": 0}, "on_each_pair's_order": {"agree": 9, "disagree": 0, "too_close_to_tell": 1}, "mean_difference": 0.246, "mean_absolute_difference_as_percent_of_the_mean_size": 18.4, "mean_absolute_difference_in_changes_between_members_as_percent_of_their_mean_size": 16.6}, "rev-vdW-DF2 against r²SCAN+rVV10": {"on_each_member's_sign": {"agree": 5, "disagree": 0}, "on_each_pair's_order": {"agree": 10, "disagree": 0}, "mean_difference": -0.018, "mean_absolute_difference_as_percent_of_the_mean_size": 4.0, "mean_absolute_difference_in_changes_between_members_as_percent_of_their_mean_size": 7.9}, "ωB97M-V against r²SCAN+rVV10": {"on_each_member's_sign": {"agree": 5, "disagree": 0}, "on_each_pair's_order": {"agree": 9, "disagree": 1}, "mean_difference": 0.248, "mean_absolute_difference_as_percent_of_the_mean_size": 18.6, "mean_absolute_difference_in_changes_between_members_as_percent_of_their_mean_size": 12.3}, "RPBE against r²SCAN+rVV10": {"on_each_member's_sign": {"agree": 5, "disagree": 0}, "on_each_pair's_order": {"agree": 9, "disagree": 0, "too_close_to_tell": 1}, "mean_difference": 0.648, "mean_absolute_difference_as_percent_of_the_mean_size": 48.6, "mean_absolute_difference_in_changes_between_members_as_percent_of_their_mean_size": 9.6}}}, {"quantity": "the saddle's energy from the gas, in eV", "methods_and_checks": ["A model of a step in thermal atomic layer etching. Materials and reagents are varied systematically, so this pair needn't be a known or workable etch. A star marks what is bound to the surface. Each gas is the one written molecule, though some would condense or form dimers, as those of Al and Ga do strongly. Plane-wave PAW DFT on slabs in the DFT code, with no zero-point terms. A learned potential proposed the structures, r²SCAN+rVV10 converged them, and any other method is a single point on those. This sort of step hasn't been checked against measurements on surfaces. RPBE has no dispersion term, so can put a state that dispersion binds, as it does a large adsorbed molecule, far too high. The methods' agreement is therefore also counted without it. A search with twice the effort and another seed led DFT to a highest saddle or a product over 0.1 eV lower in 8 of 28 repeated cases (by up to 1.19 eV), and to another sort of outcome in 3. On bare oxides alone, it found a lower one in 4 of 7. Products in which the halogen has also taken the site of one of the surface's O weren't sought, so the series leave out the few that turned up. "], "members": [{"member": "C", "note": "O* + CF₄ → O–CF₃* + F*. C goes to a terminal O of the same Mo atom. HSE06-D3(BJ) is less sure here. Its own record lists a doubt.", "r²SCAN+rVV10": 2.85, "HSE06-D3(BJ)": 3.46, "rev-vdW-DF2": 2.84, "RPBE": 3.64, "ωB97M-V": 3.3}, {"member": "Ge", "note": "O* + GeF₄ → O–GeF₃* + F*. Ge goes to a terminal O of the same Mo atom. HSE06-D3(BJ) is less sure here. Its own record lists a doubt.", "r²SCAN+rVV10": 0.31, "HSE06-D3(BJ)": 0.64, "rev-vdW-DF2": 0.56, "RPBE": 1.47, "ωB97M-V": 0.55}, {"member": "S", "note": "O* + SF₄ → O–SF₃* + F*. S goes to a terminal O of the same Mo atom. HSE06-D3(BJ) is less sure here. Its own record lists a doubt.", "r²SCAN+rVV10": 0.31, "HSE06-D3(BJ)": 0.7, "rev-vdW-DF2": 0.44, "RPBE": 1.36, "ωB97M-V": 0.62}, {"member": "Si", "note": "O* + SiF₄ → O–SiF₃* + F*. Si goes to a terminal O of the same Mo atom. HSE06-D3(BJ) is less sure here. Its own record lists a doubt.", "r²SCAN+rVV10": 0.91, "HSE06-D3(BJ)": 1.16, "rev-vdW-DF2": 1.1, "RPBE": 1.95, "ωB97M-V": 1.1}, {"member": "Ti", "note": "O* + TiF₄ → O–TiF₃* + F*. Ti goes to a terminal O of the same Mo atom. HSE06-D3(BJ) is less sure here. Its own record lists a doubt.", "r²SCAN+rVV10": 0.39, "HSE06-D3(BJ)": 0.62, "rev-vdW-DF2": 0.62, "RPBE": 1.49, "ωB97M-V": 0.65}], "agreement": {"margin": 0.03, "all methods but RPBE": {"on_each_member's_sign": {"agree": 5, "disagree": 0}, "on_each_pair's_order": {"agree": 7, "disagree": 2, "too_close_to_tell": 1}}, "all methods": {"on_each_member's_sign": {"agree": 5, "disagree": 0}, "on_each_pair's_order": {"agree": 7, "disagree": 2, "too_close_to_tell": 1}}, "HSE06-D3(BJ) against r²SCAN+rVV10": {"on_each_member's_sign": {"agree": 5, "disagree": 0}, "on_each_pair's_order": {"agree": 7, "disagree": 1, "too_close_to_tell": 2}, "mean_difference": 0.362, "mean_absolute_difference_as_percent_of_the_mean_size": 37.9, "mean_absolute_difference_in_changes_between_members_as_percent_of_their_mean_size": 15.8}, "rev-vdW-DF2 against r²SCAN+rVV10": {"on_each_member's_sign": {"agree": 5, "disagree": 0}, "on_each_pair's_order": {"agree": 9, "disagree": 0, "too_close_to_tell": 1}, "mean_difference": 0.158, "mean_absolute_difference_as_percent_of_the_mean_size": 17.0, "mean_absolute_difference_in_changes_between_members_as_percent_of_their_mean_size": 10.9}, "ωB97M-V against r²SCAN+rVV10": {"on_each_member's_sign": {"agree": 5, "disagree": 0}, "on_each_pair's_order": {"agree": 8, "disagree": 0, "too_close_to_tell": 2}, "mean_difference": 0.29, "mean_absolute_difference_as_percent_of_the_mean_size": 30.4, "mean_absolute_difference_in_changes_between_members_as_percent_of_their_mean_size": 10.4}, "RPBE against r²SCAN+rVV10": {"on_each_member's_sign": {"agree": 5, "disagree": 0}, "on_each_pair's_order": {"agree": 8, "disagree": 0, "too_close_to_tell": 2}, "mean_difference": 1.03, "mean_absolute_difference_as_percent_of_the_mean_size": 107.8, "mean_absolute_difference_in_changes_between_members_as_percent_of_their_mean_size": 14.1}}}, {"quantity": "the adsorption energy, in eV", "methods_and_checks": ["A model of a step in thermal atomic layer etching. Materials and reagents are varied systematically, so this pair needn't be a known or workable etch. A star marks what is bound to the surface. Each gas is the one written molecule, though some would condense or form dimers, as those of Al and Ga do strongly. Plane-wave PAW DFT on slabs in the DFT code, with no zero-point terms. A learned potential proposed the structures, r²SCAN+rVV10 converged them, and any other method is a single point on those. This sort of step hasn't been checked against measurements on surfaces. RPBE has no dispersion term, so can put a state that dispersion binds, as it does a large adsorbed molecule, far too high. The methods' agreement is therefore also counted without it. A search with twice the effort and another seed led DFT to a highest saddle or a product over 0.1 eV lower in 8 of 28 repeated cases (by up to 1.19 eV), and to another sort of outcome in 3. On bare oxides alone, it found a lower one in 4 of 7. Products in which the halogen has also taken the site of one of the surface's O weren't sought, so the series leave out the few that turned up. "], "members": [{"member": "C", "note": "O* + CF₄ → O–CF₃* + F*. HSE06-D3(BJ) is less sure here. Its own record lists a doubt.", "r²SCAN+rVV10": -0.23, "HSE06-D3(BJ)": -0.11, "rev-vdW-DF2": -0.11, "RPBE": 0.29, "ωB97M-V": -0.21}, {"member": "Ge", "note": "O* + GeF₄ → O–GeF₃* + F*. HSE06-D3(BJ) is less sure here. Its own record lists a doubt.", "r²SCAN+rVV10": -0.41, "HSE06-D3(BJ)": -0.29, "rev-vdW-DF2": -0.22, "RPBE": 0.36, "ωB97M-V": -0.36}, {"member": "S", "note": "O* + SF₄ → O–SF₃* + F*. HSE06-D3(BJ) is less sure here. Its own record lists a doubt.", "r²SCAN+rVV10": -0.39, "HSE06-D3(BJ)": -0.26, "rev-vdW-DF2": -0.23, "RPBE": 0.31, "ωB97M-V": -0.35}, {"member": "Si", "note": "O* + SiF₄ → O–SiF₃* + F*. HSE06-D3(BJ) is less sure here. Its own record lists a doubt.", "r²SCAN+rVV10": -0.32, "HSE06-D3(BJ)": -0.25, "rev-vdW-DF2": -0.18, "RPBE": 0.3, "ωB97M-V": -0.29}, {"member": "Ti", "note": "O* + TiF₄ → O–TiF₃* + F*. HSE06-D3(BJ) is less sure here. Its own record lists a doubt.", "r²SCAN+rVV10": -0.54, "HSE06-D3(BJ)": -0.41, "rev-vdW-DF2": -0.27, "RPBE": 0.46, "ωB97M-V": -0.47}], "agreement": {"margin": 0.03, "all methods but RPBE": {"on_each_member's_sign": {"agree": 5, "disagree": 0}, "on_each_pair's_order": {"agree": 8, "disagree": 0, "too_close_to_tell": 2}}, "all methods": {"on_each_member's_sign": {"agree": 0, "disagree": 5}, "on_each_pair's_order": {"agree": 0, "disagree": 6, "too_close_to_tell": 4}}, "HSE06-D3(BJ) against r²SCAN+rVV10": {"on_each_member's_sign": {"agree": 5, "disagree": 0}, "on_each_pair's_order": {"agree": 8, "disagree": 0, "too_close_to_tell": 2}, "mean_difference": 0.114, "mean_absolute_difference_as_percent_of_the_mean_size": 30.2, "mean_absolute_difference_in_changes_between_members_as_percent_of_their_mean_size": 18.3}, "rev-vdW-DF2 against r²SCAN+rVV10": {"on_each_member's_sign": {"agree": 5, "disagree": 0}, "on_each_pair's_order": {"agree": 9, "disagree": 0, "too_close_to_tell": 1}, "mean_difference": 0.176, "mean_absolute_difference_as_percent_of_the_mean_size": 46.6, "mean_absolute_difference_in_changes_between_members_as_percent_of_their_mean_size": 49.3}, "ωB97M-V against r²SCAN+rVV10": {"on_each_member's_sign": {"agree": 5, "disagree": 0}, "on_each_pair's_order": {"agree": 9, "disagree": 0, "too_close_to_tell": 1}, "mean_difference": 0.042, "mean_absolute_difference_as_percent_of_the_mean_size": 11.1, "mean_absolute_difference_in_changes_between_members_as_percent_of_their_mean_size": 16.9}, "RPBE against r²SCAN+rVV10": {"on_each_member's_sign": {"agree": 0, "disagree": 5}, "on_each_pair's_order": {"agree": 0, "disagree": 6, "too_close_to_tell": 4}, "mean_difference": 0.722, "mean_absolute_difference_as_percent_of_the_mean_size": 191.0, "mean_absolute_difference_in_changes_between_members_as_percent_of_their_mean_size": 156.3}}}, {"quantity": "the reaction energy, in eV", "methods_and_checks": ["A model of a step in thermal atomic layer etching. Materials and reagents are varied systematically, so this pair needn't be a known or workable etch. A star marks what is bound to the surface. Each gas is the one written molecule, though some would condense or form dimers, as those of Al and Ga do strongly. Plane-wave PAW DFT on slabs in the DFT code, with no zero-point terms. A learned potential proposed the structures, r²SCAN+rVV10 converged them, and any other method is a single point on those. This sort of step hasn't been checked against measurements on surfaces. RPBE has no dispersion term, so can put a state that dispersion binds, as it does a large adsorbed molecule, far too high. The methods' agreement is therefore also counted without it. A search with twice the effort and another seed led DFT to a highest saddle or a product over 0.1 eV lower in 8 of 28 repeated cases (by up to 1.19 eV), and to another sort of outcome in 3. On bare oxides alone, it found a lower one in 4 of 7. Products in which the halogen has also taken the site of one of the surface's O weren't sought, so the series leave out the few that turned up. "], "members": [{"member": "C", "note": "O* + CF₄ → O–CF₃* + F*. HSE06-D3(BJ) is less sure here. Its own record lists a doubt.", "r²SCAN+rVV10": 0.31, "HSE06-D3(BJ)": 0.71, "rev-vdW-DF2": 0.47, "RPBE": 1.32, "ωB97M-V": 0.58}, {"member": "Ge", "note": "O* + GeF₄ → O–GeF₃* + F*. HSE06-D3(BJ) is less sure here. It's to the product of this one path. Its own record lists a doubt.", "r²SCAN+rVV10": 0.19, "HSE06-D3(BJ)": 0.49, "rev-vdW-DF2": 0.43, "RPBE": 1.36, "ωB97M-V": 0.42}, {"member": "S", "note": "O* + SF₄ → O–SF₃* + F*. HSE06-D3(BJ) is less sure here. It's to the lowest product that was found, and not the path's own. Its own record lists a doubt.", "r²SCAN+rVV10": 0.14, "HSE06-D3(BJ)": 0.27, "rev-vdW-DF2": 0.29, "RPBE": 0.98, "ωB97M-V": 0.38}, {"member": "Si", "note": "O* + SiF₄ → O–SiF₃* + F*. HSE06-D3(BJ) is less sure here. Its own record lists a doubt.", "r²SCAN+rVV10": 0.49, "HSE06-D3(BJ)": 0.75, "rev-vdW-DF2": 0.68, "RPBE": 1.52, "ωB97M-V": 0.71}, {"member": "Ti", "note": "O* + TiF₄ → O–TiF₃* + F*. HSE06-D3(BJ) is less sure here. Its own record lists a doubt.", "r²SCAN+rVV10": 0.3, "HSE06-D3(BJ)": 0.58, "rev-vdW-DF2": 0.55, "RPBE": 1.47, "ωB97M-V": 0.65}], "agreement": {"margin": 0.03, "all methods but RPBE": {"on_each_member's_sign": {"agree": 5, "disagree": 0}, "on_each_pair's_order": {"agree": 9, "disagree": 1}}, "all methods": {"on_each_member's_sign": {"agree": 5, "disagree": 0}, "on_each_pair's_order": {"agree": 8, "disagree": 2}}, "HSE06-D3(BJ) against r²SCAN+rVV10": {"on_each_member's_sign": {"agree": 5, "disagree": 0}, "on_each_pair's_order": {"agree": 9, "disagree": 0, "too_close_to_tell": 1}, "mean_difference": 0.274, "mean_absolute_difference_as_percent_of_the_mean_size": 95.8, "mean_absolute_difference_in_changes_between_members_as_percent_of_their_mean_size": 70.7}, "rev-vdW-DF2 against r²SCAN+rVV10": {"on_each_member's_sign": {"agree": 5, "disagree": 0}, "on_each_pair's_order": {"agree": 9, "disagree": 0, "too_close_to_tell": 1}, "mean_difference": 0.198, "mean_absolute_difference_as_percent_of_the_mean_size": 69.2, "mean_absolute_difference_in_changes_between_members_as_percent_of_their_mean_size": 34.1}, "ωB97M-V against r²SCAN+rVV10": {"on_each_member's_sign": {"agree": 5, "disagree": 0}, "on_each_pair's_order": {"agree": 9, "disagree": 0, "too_close_to_tell": 1}, "mean_difference": 0.262, "mean_absolute_difference_as_percent_of_the_mean_size": 91.6, "mean_absolute_difference_in_changes_between_members_as_percent_of_their_mean_size": 36.6}, "RPBE against r²SCAN+rVV10": {"on_each_member's_sign": {"agree": 5, "disagree": 0}, "on_each_pair's_order": {"agree": 8, "disagree": 1, "too_close_to_tell": 1}, "mean_difference": 1.04, "mean_absolute_difference_as_percent_of_the_mean_size": 365.0, "mean_absolute_difference_in_changes_between_members_as_percent_of_their_mean_size": 100.0}}}]}